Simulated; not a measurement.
{"material": "Fd-3m Bi₂Sn₂O₇(110) on Fm-3m SnTe(110)", "family": "junctions of semiconductors and insulators", "design": {"substrate": "SnTe", "film": "Bi2Sn2O7", "fit": 1}, "method": "One abrupt interface between two stoichiometric slabs in vacuum, at 0 K, with the film strained to the substrate. Indices are on the axes of each space group's standard setting. Each crystal was relaxed beforehand in r²SCAN+rVV10 in VASP. The learned potential PET-MAD ranked its faces and endings, and with D3 chose the arrangement, and but for magnetic metals and some other magnets set the film's thinning and inner displacements and each slab's far face, which DFT holds as they are. r²SCAN+rVV10 in our DFT code (PAW, 480 eV, dipole correction) relaxed up to 6 Å on each side of the interface, and the same atoms of each slab alone, for up to three pairs of endings. The values are those of the pair with the highest work of separation less the cost of its two cuts, which is the potential's less what the bare slabs gain in DFT. Band edges are those of the unstrained bulk crystals in HSE06, plus any spin–orbit shift, lined up by the atoms' potentials in each slab's middle, and followed to the interface along any field there. The spin–orbit shifts of SnTe and Bi₂Sn₂O₇ are HSE06's own, on that build. They're how far the whole zone's edges move, against the mean potential, when the coupling is turned on.", "check_against_measurements": {"summary": "The valence offsets were compared with published measurements on 103 pairs, whatever face was measured, and the conduction offsets on 40, many of them derived from measured gaps. They were 0.91 and 0.93 eV off (root mean square). Half of the valence offsets were within 0.38 eV, but 19 missed by over 1 eV, and the worst by 3.9 eV. Sorted afterwards, those with a face that is said to be made neutral by a partly filled plane, or with a warning of a field, did no better than predicting no change, and those with a gap of over 6 eV were about 1.2 eV off. The work and the dipole are unchecked. About a fifth of the library was added after this comparison: most of its magnets, ordered alloys and semimetals, every crystal of over 24 atoms, and those with Pr, Nd or a noble gas.", "properties": {"valence offset": {"bar": "missed, with a mean error in a change of 0.92 eV, against a bar of 0.35 and 1.76 for predicting no change", "least_change_taken_as_resolved": "0.95 eV"}, "conduction offset": {"bar": "missed, with a mean error in a change of 0.70 eV, against a bar of 0.35 and 1.42 for predicting no change", "least_change_taken_as_resolved": "0.95 eV"}}}, "known_limit": "Our DFT code often warns that a k-mesh, which is shifted off Γ, lacks the crystal's symmetry. For 107 bulk crystals with that warning, the HSE06 gaps were within 0.1 eV of VASP's. Its effect on the slabs is untested.", "warnings": ["Nothing tests how far the two crystals would react in time, or whether this interface could be grown. Other faces, endings or oxygen contents can give very different values."], "caution": "Some of these results are doubtful; see the notes after them.", "substrate": {"formula": "SnTe", "space_group": "Fm-3m", "lattice_lengths_A": [6.337, 6.337, 6.337], "face": "(110)", "cells_in_the_ending": 1, "outer_planes_before_relaxing": "SnTe, SnTe at 2.2 Å", "on_the_relaxed_bare_face": "each element's outermost atom lies at a depth of 0.0 Å for Te and 0.1 Å for Sn", "hse06_gap_eV": null, "r2scan_rvv10_gap_without_spin_orbit_coupling_eV": 0.06, "spin_orbit_coupling_included": true, "bare_ionisation_energy_eV": null, "bare_electron_affinity_eV": null}, "film": {"formula": "Bi2Sn2O7", "space_group": "Fd-3m", "lattice_lengths_A": [10.61, 10.61, 10.61], "face": "(110)", "cells_in_the_ending": 1, "outer_planes_before_relaxing": "O₂, BiSn at 0.3 Å, O₂ at 0.7 Å, Bi₂Sn₂O₆ at 2.2 Å (the cut goes through a plane of O₄, and leaves it partly filled, with O₂)", "on_the_relaxed_bare_face": "each element's outermost atom lies at a depth of 0.0 Å for O, 0.7 Å for Bi and 0.9 Å for Sn", "note": "The lattice lengths are the unstrained crystal's, and the bare levels the strained film's.", "hse06_gap_eV": 3.37, "r2scan_rvv10_gap_without_spin_orbit_coupling_eV": 3.09, "spin_orbit_coupling_included": true, "bare_ionisation_energy_eV": 7.31, "bare_electron_affinity_eV": 3.94}, "fit": "1 cell of Bi₂Sn₂O₇(110) on 3 of SnTe(110), with [1-10] along [1-1-2], in 85.2 Å² and 170 atoms; the film is strained by +3.5% and +3.5% in the plane and −1.5% along its normal", "values": {"valence_offset_eV": null, "conduction_offset_eV": null, "work_of_separation_J_per_m2": 0.45, "shortest_distance_across_A": 2.18, "interface_dipole_eV": null, "alignment": null}, "standard_errors": {"valence_offset_eV": null, "conduction_offset_eV": null, "interface_dipole_eV": null}, "definitions": {"valence_offset_eV": "The film's valence edge less the substrate's.", "conduction_offset_eV": "The film's conduction edge less the substrate's.", "work_of_separation_J_per_m2": "The energy to part the interface into two relaxed slabs, with the film still strained.", "shortest_distance_across_A": "The shortest distance between an atom of the substrate and one of the film.", "interface_dipole_eV": "How far joining raises the film's levels against the substrate's, from where a common vacuum level puts them.", "standard_errors": "Rough allowances for tied endings, a field in a slab, charge in r²SCAN's bands or a semimetal's gap on the k-mesh. They aren't statistical, and leave out the method's own error."}, "search": ["the learned potential PET-MAD, with D3's dispersion, relaxed 32 placings, and has a work of separation of 0.67 J/m² for this one", "SnTe ends, before relaxing and in one cell of its face, in SnTe, SnTe at 2.2 Å", "Bi₂Sn₂O₇ ends, before relaxing and in one cell of its face, in O₂, BiSn at 0.3 Å, O₂ at 0.7 Å, Bi₂Sn₂O₆ at 2.2 Å (the cut goes through a plane of O₄, and leaves it partly filled, with O₂)"], "other_endings": [], "bonding": "shortest distance across 2.18 Å (O–Sn, the film's atom first); contacts within 1.17 times their covalent radii and 0.7 Å of both atoms' shortest: O–Sn 3.5 per nm² at 2.18–2.37 Å, Bi–Te 1.2 per nm² at 3.00 Å", "structure": {"cell_A": [[4.481, 6.337, 0.0], [-8.962, 6.337, 0.0], [0.0, 0.0, 56.0]], "symbols": "Sn Te Sn Te Sn Te Sn Te Sn Te Sn Te Sn Te Sn Te Sn Te Sn Te Sn Te Sn Te Sn Te Sn Te Sn Te Sn Te Sn Te Sn Te Sn Te Sn Te Sn Te Sn Te Sn Te Sn Te Sn Te Sn Te Sn Te Sn Te Sn Te Sn Te O O Bi Sn O O Bi Bi Sn Sn O O O O O O O O O O Bi Bi Sn Sn O O O O Bi Bi Sn Sn O O O O O O O O O O Bi Bi Sn Sn O O O O Bi Bi Sn Sn O O O O O O O O O O Bi Bi Sn Sn O O O O Bi Bi Sn Sn O O O O O O O O O O Bi Bi Sn Sn O O O O Bi Bi Sn Sn O O O O O O O O Bi Sn O O", "substrate_atoms": 60, "positions_from_the_learned_potential_A": [[-2.24, 9.67, 7.05], [-6.73, 6.26, 6.96], [-4.48, 6.33, 8.99], [-0.0, 9.46, 9.06], [-2.24, 9.51, 11.44], [-2.24, 6.34, 11.44], [-4.48, 12.67, 13.68], [-4.48, 9.51, 13.68], [-2.24, 9.51, 15.92], [-2.24, 6.34, 15.92], [-4.48, 6.34, 18.16], [-4.48, 9.51, 18.16], [-2.24, 9.51, 20.4], [-6.72, 6.34, 20.4], [-4.47, 6.31, 22.67], [-4.47, 9.51, 22.55], [-2.26, 9.46, 25.17], [-2.32, 6.32, 24.9], [-4.52, 6.2, 26.88], [-4.56, 9.52, 27.12], [2.24, 3.33, 7.05], [2.24, 6.26, 6.96], [-4.48, 12.67, 8.99], [-4.48, 9.46, 9.06], [-6.72, 9.51, 11.44], [-6.72, 6.34, 11.44], [-0.0, 6.34, 13.68], [0.0, 3.17, 13.68], [2.24, 3.17, 15.92], [-6.72, 6.34, 15.92], [0.0, 0.0, 18.16], [-0.0, 3.17, 18.16], [-6.72, 9.51, 20.4], [2.24, 6.34, 20.4], [4.46, 6.31, 22.61], [-0.01, 3.17, 22.55], [-6.61, 9.45, 24.94], [-6.67, 6.32, 24.84], [4.21, 6.25, 27.12], [-0.01, 3.13, 26.84], [-2.24, 3.33, 7.05], [-2.24, 6.26, 6.96], [0.0, 6.33, 8.99], [-0.0, 3.12, 9.06], [-2.24, 3.17, 11.44], [2.24, 6.34, 11.44], [-4.48, 6.34, 13.68], [-4.48, 3.17, 13.68], [-2.24, 3.17, 15.92], [2.24, 6.34, 15.92], [0.0, 6.34, 18.16], [-0.0, 9.51, 18.16], [-2.24, 3.17, 20.4], [-2.24, 6.34, 20.4], [-0.04, 6.29, 22.59], [-0.03, 9.51, 22.55], [-2.41, 3.15, 24.98], [2.27, 6.32, 24.86], [0.35, 6.05, 27.57], [0.0, 9.49, 27.17], [0.44, 5.78, 49.04], [-1.94, 1.63, 48.73], [0.09, 2.32, 48.51], [2.35, 5.99, 48.42], [4.42, 6.3, 48.28], [2.53, 3.97, 48.18], [-3.69, 3.17, 46.49], [-0.67, 5.92, 47.27], [-8.03, 5.88, 46.59], [-5.74, 9.28, 46.61], [-0.6, 3.64, 46.93], [-0.95, 8.26, 46.49], [-3.91, 10.23, 46.56], [-7.32, 7.86, 46.97], [1.38, 6.27, 46.64], [-4.28, 5.2, 46.76], [4.11, 6.41, 45.14], [-6.68, 5.63, 45.12], [-4.75, 7.98, 45.4], [2.26, 3.87, 45.08], [-2.4, 8.7, 44.88], [-0.27, 3.1, 44.67], [2.08, 6.01, 44.78], [-4.62, 5.96, 44.92], [0.09, 5.35, 44.42], [-2.67, 6.52, 44.47], [-4.33, 3.89, 44.5], [1.91, 8.04, 44.5], [-5.87, 9.41, 42.93], [-7.8, 6.01, 43.25], [-1.27, 5.97, 43.0], [-3.51, 2.76, 42.99], [-3.54, 10.05, 42.92], [1.0, 2.04, 42.88], [-1.74, 3.91, 43.1], [-0.81, 8.0, 43.14], [-5.35, 6.36, 42.98], [2.72, 5.39, 42.99], [-2.57, 6.35, 41.45], [0.04, 5.62, 41.44], [1.95, 8.03, 41.52], [-4.35, 3.9, 41.48], [-0.14, 2.46, 40.99], [-2.57, 9.4, 40.99], [-4.6, 5.98, 41.15], [2.09, 5.99, 41.14], [-6.61, 5.37, 40.75], [4.07, 6.57, 40.73], [2.37, 3.92, 40.81], [-4.78, 8.04, 40.8], [-3.63, 3.07, 39.24], [-1.08, 6.01, 39.55], [-7.99, 5.97, 39.3], [-5.75, 9.1, 39.29], [-1.3, 3.71, 39.22], [-1.24, 8.38, 39.19], [-3.98, 10.25, 39.41], [-7.53, 8.0, 39.45], [1.37, 6.36, 39.29], [-4.01, 5.39, 39.29], [4.15, 6.35, 37.76], [-6.68, 5.62, 37.74], [-4.77, 8.03, 37.82], [2.37, 3.9, 37.78], [-2.38, 8.8, 37.3], [-0.33, 3.06, 37.29], [2.12, 5.98, 37.45], [-4.63, 5.99, 37.45], [0.11, 5.37, 37.05], [-2.66, 6.57, 37.04], [-4.35, 3.92, 37.12], [1.94, 8.04, 37.1], [-5.84, 9.49, 35.8], [-7.79, 6.01, 35.91], [-1.24, 5.97, 35.63], [-3.52, 2.76, 35.66], [-3.56, 10.21, 35.57], [1.09, 2.21, 35.55], [-1.72, 3.91, 35.68], [-0.8, 7.99, 35.78], [-5.33, 6.26, 35.5], [2.64, 5.39, 35.58], [-2.54, 6.37, 34.08], [-0.0, 5.58, 33.99], [1.78, 8.06, 34.06], [-4.41, 3.78, 34.08], [-0.06, 2.61, 33.68], [-2.52, 9.34, 33.51], [-4.54, 5.85, 33.66], [2.02, 6.01, 33.73], [-6.47, 5.27, 32.99], [4.04, 6.58, 33.48], [2.17, 3.92, 33.44], [-4.62, 7.83, 33.07], [-3.62, 2.85, 32.17], [-1.4, 5.94, 32.16], [-8.13, 5.95, 32.06], [-5.78, 9.12, 32.14], [-0.89, 3.63, 31.72], [-1.13, 8.36, 32.1], [-4.08, 10.26, 32.13], [-7.5, 7.95, 32.08], [1.61, 6.5, 31.8], [-3.56, 5.14, 31.98], [4.31, 6.23, 30.36], [2.46, 3.61, 30.45], [0.29, 3.02, 30.04], [2.38, 5.65, 30.19], [0.43, 5.14, 29.6], [2.38, 6.32, 28.29]], "relaxed_positions_A": [[-2.24, 9.67, 7.05], [-6.73, 6.26, 6.96], [-4.48, 6.33, 8.99], [-0.0, 9.46, 9.06], [-2.24, 9.51, 11.44], [-2.24, 6.34, 11.44], [-4.48, 12.67, 13.68], [-4.48, 9.51, 13.68], [-2.24, 9.51, 15.92], [-2.24, 6.34, 15.92], [-4.48, 6.34, 18.16], [-4.48, 9.51, 18.16], [-2.24, 9.51, 20.4], [-6.72, 6.34, 20.4], [-4.47, 6.28, 22.69], [-4.45, 9.54, 22.59], [-2.27, 9.47, 25.14], [-2.3, 6.36, 24.91], [-4.49, 6.18, 26.91], [-4.52, 9.56, 27.16], [2.24, 3.33, 7.05], [2.24, 6.26, 6.96], [-4.48, 12.67, 8.99], [-4.48, 9.46, 9.06], [-6.72, 9.51, 11.44], [-6.72, 6.34, 11.44], [0.0, 6.34, 13.68], [0.0, 3.17, 13.68], [2.24, 3.17, 15.92], [-6.72, 6.34, 15.92], [0.0, 0.0, 18.16], [0.0, 3.17, 18.16], [-6.72, 9.51, 20.4], [2.24, 6.34, 20.4], [4.47, 6.3, 22.6], [-0.01, 3.19, 22.59], [-6.53, 9.45, 24.93], [-6.66, 6.35, 24.87], [4.2, 6.23, 27.13], [0.03, 3.19, 26.88], [-2.24, 3.33, 7.05], [-2.24, 6.26, 6.96], [0.0, 6.33, 8.99], [-0.0, 3.12, 9.06], [-2.24, 3.17, 11.44], [2.24, 6.34, 11.44], [-4.48, 6.34, 13.68], [-4.48, 3.17, 13.68], [-2.24, 3.17, 15.92], [2.24, 6.34, 15.92], [0.0, 6.34, 18.16], [0.0, 9.51, 18.16], [-2.24, 3.17, 20.4], [-2.24, 6.34, 20.4], [-0.04, 6.24, 22.58], [-0.01, 9.51, 22.6], [-2.44, 3.15, 24.95], [2.23, 6.36, 24.88], [0.31, 6.14, 27.49], [-0.0, 9.56, 27.16], [0.46, 5.77, 49.01], [-1.92, 1.62, 48.69], [0.11, 2.31, 48.47], [2.37, 5.98, 48.38], [4.45, 6.29, 48.24], [2.55, 3.96, 48.14], [-3.67, 3.16, 46.45], [-0.64, 5.91, 47.23], [-8.01, 5.87, 46.55], [-5.72, 9.27, 46.57], [-0.57, 3.63, 46.89], [-0.92, 8.25, 46.46], [-3.89, 10.22, 46.52], [-7.29, 7.85, 46.93], [1.41, 6.26, 46.6], [-4.26, 5.19, 46.72], [4.13, 6.4, 45.1], [-6.66, 5.62, 45.08], [-4.72, 7.97, 45.36], [2.28, 3.86, 45.04], [-2.37, 8.69, 44.85], [-0.25, 3.09, 44.63], [2.1, 6.0, 44.74], [-4.6, 5.95, 44.88], [0.12, 5.34, 44.38], [-2.64, 6.51, 44.43], [-4.3, 3.88, 44.47], [1.93, 8.03, 44.46], [-5.85, 9.4, 42.89], [-7.78, 6.01, 43.21], [-1.25, 5.96, 42.96], [-3.49, 2.75, 42.95], [-3.51, 10.04, 42.88], [1.02, 2.03, 42.85], [-1.71, 3.9, 43.06], [-0.79, 7.99, 43.11], [-5.32, 6.35, 42.94], [2.74, 5.38, 42.95], [-2.54, 6.34, 41.41], [0.07, 5.61, 41.4], [1.98, 8.02, 41.48], [-4.33, 3.89, 41.44], [-0.11, 2.45, 40.95], [-2.55, 9.39, 40.95], [-4.57, 5.97, 41.11], [2.12, 5.98, 41.1], [-6.59, 5.36, 40.71], [4.09, 6.56, 40.7], [2.39, 3.91, 40.78], [-4.76, 8.03, 40.76], [-3.6, 3.06, 39.2], [-1.06, 6.01, 39.51], [-7.97, 5.96, 39.27], [-5.73, 9.09, 39.25], [-1.27, 3.7, 39.18], [-1.22, 8.37, 39.15], [-3.95, 10.24, 39.37], [-7.51, 7.99, 39.41], [1.4, 6.35, 39.25], [-3.98, 5.38, 39.25], [4.18, 6.34, 37.72], [-6.65, 5.61, 37.7], [-4.75, 8.02, 37.78], [2.39, 3.89, 37.75], [-2.36, 8.79, 37.26], [-0.31, 3.05, 37.26], [2.15, 5.97, 37.42], [-4.6, 5.98, 37.41], [0.13, 5.36, 37.01], [-2.63, 6.56, 37.0], [-4.33, 3.91, 37.08], [1.97, 8.03, 37.06], [-5.86, 9.52, 35.68], [-7.73, 5.98, 35.83], [-1.22, 5.95, 35.57], [-3.49, 2.75, 35.61], [-3.56, 10.22, 35.65], [1.06, 2.27, 35.54], [-1.71, 3.91, 35.71], [-0.77, 7.98, 35.78], [-5.32, 6.22, 35.47], [2.65, 5.38, 35.54], [-2.53, 6.29, 34.03], [0.02, 5.6, 33.96], [1.84, 8.03, 34.06], [-4.33, 3.78, 34.05], [-0.06, 2.52, 33.58], [-2.53, 9.29, 33.41], [-4.53, 5.84, 33.6], [2.04, 5.99, 33.67], [-6.47, 5.24, 33.02], [4.06, 6.52, 33.45], [2.26, 3.91, 33.41], [-4.6, 7.82, 33.04], [-3.62, 2.88, 32.12], [-1.4, 5.85, 32.07], [-8.11, 5.92, 31.99], [-5.77, 9.09, 32.04], [-1.01, 3.69, 31.79], [-1.16, 8.51, 31.99], [-4.04, 10.22, 32.06], [-7.48, 7.91, 32.14], [1.6, 6.5, 31.77], [-3.59, 5.14, 31.9], [4.26, 6.2, 30.35], [2.41, 3.6, 30.38], [0.21, 3.06, 29.87], [2.33, 5.64, 30.14], [0.34, 5.18, 29.66], [2.32, 6.35, 28.29]], "largest_force_eV_per_A": 0.032}, "notes_on_the_results": {"warnings": ["Over the whole zone, and with spin–orbit coupling, HSE06 leaves SnTe next to no gap, so it has no band edges to line up.", "The slab of Bi₂Sn₂O₇ carries a field. The values are less sure for that.", "Bi₂Sn₂O₇'s bare levels, and so the dipole, are those of its partly filled plane, and may be far from a real surface's. So may the line-up, where the crystals hardly bond.", "The joined cell has rearranged, moving an atom of O in Bi₂Sn₂O₇ by 2.2 Å, and another search could end elsewhere.", "In the joined cell, through much of the slab of Bi₂Sn₂O₇, some distances between neighbours have changed by about 0.4 Å beyond any strain, so it may no longer have the structure that is named.", "The comparison with measurements had no search of the whole zone, and took every spin–orbit shift from r²SCAN, so it doesn't test how the edges of Bi₂Sn₂O₇ are found here."], "why_null": "Values of hse06_gap_eV, bare_ionisation_energy_eV, bare_electron_affinity_eV, valence_offset_eV, conduction_offset_eV, alignment and interface_dipole_eV that aren't known to be sound are left out."}, "run_times": ["structure search with the learned potential PET-MAD and D3 (170 atoms): 749 s on 16 vCPUs (AMD EPYC).", "r²SCAN+rVV10 potentials and edges of a bulk crystal in our DFT code, 2 runs (2 to 22 atoms): 4 to 18 s each on 16 vCPUs (AMD EPYC).", "HSE06 band edges of a bulk crystal in our DFT code (2 atoms): 4 s on 16 vCPUs (AMD EPYC).", "HSE06 band edges of a bulk crystal in our DFT code (22 atoms): 12 s on 60 vCPUs (AMD EPYC).", "r²SCAN+rVV10 relaxation of a slab in our DFT code, 3 runs (60 to 170 atoms): 136 to 604 s each on 16 vCPUs (Intel Xeon).", "r²SCAN+rVV10 single point of a slab in our DFT code, 3 runs (60 to 170 atoms): 77 to 543 s each on 16 vCPUs (Intel Xeon).", "HSE06 band edges of SnTe, at listed points and over the zone, in our DFT code (2 atoms): 7 s on 16 vCPUs (AMD EPYC).", "HSE06 band edges of SnTe over the zone, without and with spin–orbit coupling, each started from r²SCAN, in our DFT code (2 atoms): 16 s on 16 vCPUs (Intel Xeon).", "HSE06 band edges of Bi₂Sn₂O₇, at listed points and over the zone, in our DFT code (22 atoms): 24 s on 16 vCPUs (AMD EPYC).", "HSE06 band edges of Bi₂Sn₂O₇ over the zone, without and with spin–orbit coupling, each started from r²SCAN, in our DFT code (22 atoms): 488 s on 16 vCPUs (Intel Xeon)."]}